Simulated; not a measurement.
{"formula": "MgRh6Ir", "space_group": "Fm-3m", "property": "Bader charges", "method": {"name": "r²SCAN, with Bader's analysis of the density", "program": "our DFT code", "known_error": "In our tests on over 100 crystals, our DFT code's and VASP's mean charges of an element differed by 0.01 e in the median, and by about 0.3 e at most, in perchlorates, where our DFT code's match a calculation with all the electrons."}, "notes": ["A Bader charge is not an oxidation state: in a salt it's usually smaller, and in an alloy it also counts how the atoms share the space.", "Our own script averages the atoms' charges, and gives any maximum of the density on a bond between two like atoms of a non-metal or metalloid to those atoms.", "Electrons between the atoms, as in an electride, count as an atom's unless the density has a maximum there.", "The values leave out spin–orbit coupling."], "structure": {"cell": {"a": 7.633}, "sites": [["Mg", "4a", 0, 0, 0], ["Rh", "24d", 0, 0.25, 0.25], ["Ir", "4b", 0.5, 0.5, 0.5]], "relaxed_in": "r²SCAN", "starting_structure": "a guess, made by putting other elements into another crystal's structure, and relaxing or resizing it with learned potentials"}, "values": {"mean_charges_e": {"Mg": 1.63, "Rh": -0.23, "Ir": -0.24}, "mean_basin_volumes_Å3": {"Mg": 4.8, "Rh": 15.1, "Ir": 15.6}}, "ground_state": {"method": "r²SCAN", "program": "our DFT code", "energy_above_hull_meV_per_atom": 0, "magnetic_order": "none"}, "run_times": {"this_property": ["Our DFT code, r²SCAN single point with Bader charges (8 atoms, 9×9×9 k-mesh): 10 s on 4 vCPUs (AMD EPYC)."]}}